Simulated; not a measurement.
{"series": "Nb in place of W at the dislocations of W", "what_changes": "the dislocation", "about": "These values are gathered from the members' own records, and the series may have further members that aren't given here. A pair of members is compared in the methods that have both. The methods disagree on it if two put it in opposite orders, each by more than any stated margin, and it's otherwise too close to tell if one is within that margin. Signs are counted likewise. A percentage is null where the mean size is within the margin. Agreement between methods doesn't show that they're right.", "quantities": [{"quantity": "the binding energy at the best place found, in eV (positive for attraction)", "methods_and_checks": ["Plane-wave PAW DFT, on periodic arrays of dislocations 1 to 4 nm apart. PBEsol relaxed the structures, or RPBE those of Fe, Co and Ni, and the other methods are single points. This kind of calculation narrowly missed its check against measurements. r²SCAN gave 9 of 13 bindings within a factor of 1.5 (median error 18%), while H in Al, N in Fe, O in Ta and Ag in Al were 36 to 70% too weak. Differences between like cases had 13 of 16 signs right, but a median error of 53%, where 50% was allowed. That covers only the hosts Al, Fe, Ni, Cu, Ag, Ta and W."], "members": [{"member": "1/2⟨111⟩ 71° mixed dislocation", "PBEsol": 0.31, "r²SCAN": 0.37, "RPBE": 0.31}, {"member": "1/2⟨111⟩ edge dislocation", "PBEsol": 0.43, "r²SCAN": 0.55, "RPBE": 0.44}, {"member": "1/2⟨111⟩ screw dislocation", "note": "Its record lists doubts.", "PBEsol": 0.02, "r²SCAN": 0.03, "RPBE": 0.02}, {"member": "⟨100⟩ edge dislocation", "PBEsol": 0.49, "r²SCAN": 0.58, "RPBE": 0.48}], "agreement": {"margin": 0.03, "all methods": {"on_each_member's_sign": {"agree": 3, "disagree": 0, "too_close_to_tell": 1}, "on_each_pair's_order": {"agree": 5, "disagree": 0, "too_close_to_tell": 1}}, "r²SCAN against PBEsol": {"on_each_member's_sign": {"agree": 3, "disagree": 0, "too_close_to_tell": 1}, "on_each_pair's_order": {"agree": 5, "disagree": 0, "too_close_to_tell": 1}, "mean_difference": 0.07, "mean_absolute_difference_as_percent_of_the_mean_size": 22.4, "mean_absolute_difference_in_changes_between_members_as_percent_of_their_mean_size": 23.5}, "RPBE against PBEsol": {"on_each_member's_sign": {"agree": 3, "disagree": 0, "too_close_to_tell": 1}, "on_each_pair's_order": {"agree": 6, "disagree": 0}, "mean_difference": 0.0, "mean_absolute_difference_as_percent_of_the_mean_size": 1.6, "mean_absolute_difference_in_changes_between_members_as_percent_of_their_mean_size": 3.9}}}]}